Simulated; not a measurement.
{"reaction": "MoF6 + AlCl3 → MoClF5 + AlCl2F", "what": "Exchange of ligands in the gas: F on Mo changes places with Cl on the Al of AlCl3.", "about": "One reaction of two uncharged molecules in the gas. The first is a precursor for atomic layer or chemical vapour deposition, a fragment of one or the product of its earlier exchanges, and the other a co-reactant, etchant, by-product or radical that it may meet. Such reactions run where doses overlap, and are only analogues of those on a surface. The reaction was listed by rule, so the same pair may react faster in another way, and its molecules may never have been made. Each is taken as a monomer, though some, such as BH3 and many of Al's, dimerise. Formulas show which atoms are joined, and no multiple bonds.", "method": {"program": "PySCF 2.15.1, in Gaussian basis sets with density fitting. Elements beyond Kr have scalar-relativistic core potentials, and lighter ones no relativity.", "search": "The learned potential OrbMol-v2 searched each molecule's shapes, conformers and spins. It sought the path from random guesses with the bonds half made, and by drawing the free molecules together, and followed each saddle down on both sides. Isomers of one complex are taken to interconvert freely.", "structures": "The lowest few forms of each molecule and the lowest path's saddles were relaxed in ωB97X-D3(BJ), in def2-TZVP with def2-SVP on C and H. So were that path's intermediates, and the reactants' complex and the deepest one where the potential binds them by over 34 kJ/mol, in one whole spin. That functional also gave the harmonic vibrations (by finite differences), the dipoles, the Mayer bond orders and the Hirshfeld charges, whose free atoms are spherical, spin-restricted Hartree–Fock ones. A structure that is marked as repeated is ωB97X-V's instead, as are its vibrations.", "energies": "Single points on those structures in def2-TZVPD, with no counterpoise correction. ωB97M-V is the main method, and each molecule has the spin that is lowest in it. Open shells are unrestricted, and so is a singlet saddle, pair's complex or molecule with a partly filled d shell, where ωB97X-D3(BJ) finds that lower. Those states were tested for stability only in that functional, from which the others start. The d⁰ molecules of Cr, Ru and Os were tested too, unless a doubt says otherwise, but are taken as open shells only where all four functionals prefer that by 8 kJ/mol or more, since exact exchange favours it. Other singlet molecules are restricted and untested. r²SCAN has no exact exchange, and usually puts barriers too low. Spin–orbit coupling is left out, but for the levels of free O, OH and halogen atoms, which are from separate first-order PBE0 runs in our DFT code.", "CCSD(T)": "On restricted Hartree–Fock orbitals with a frozen core, in def2-TZVPP, plus MP2's change on going to def2-QZVPP. It isn't extrapolated to a complete basis. Transition metals' outer s and p shells, and the d shells of Ga to Br and In to I, are correlated in these valence bases with no counterpoise correction, which overbinds their saddles and complexes (by up to 26 kJ/mol, or 39%, in a few tests in MP2).", "thermal_terms": "Ideal gases at 1 bar, of rigid rotors with unscaled harmonic vibrations, each in one conformer. The entropy of modes under about 100 cm⁻¹ is damped by Grimme's formula. All the methods share these terms.", "rates": "Transition-state theory from the free reactants over each saddle, with Eckart's tunnelling. That is in series with their meeting, as hard spheres 5 Å across, and with the products' parting, by detailed balance with such a meeting (or for a single product, with its falling apart at kT/h). They're forward rates, in the limit of high pressure, with any complex in a steady state. An error of 10 kJ/mol changes one eightfold at 300 °C. The shared entropies' error can be tenfold too, and isn't in the spread."}, "known_errors": ["Against measurements on small molecules, ωB97M-V missed three of our five marks. Its reaction enthalpies are off by 7 kJ/mol on average (8%) in 27 cases with no transition metal, which passed, and by 20 (24%) in 14 with one, which missed. Its 16 rates of abstraction are off threefold on average, which passed. Its 12 other rates are off twentyfold, and their changes between like cases by 106%, which missed. The worst are its only two of transition metals: Ti(NMe2)4 with NH3 is ten million times too slow, for no known reason, and Fe(CO)4 with H2, which changes spin, 20,000 times too fast. Its 20 activation energies are off by 7 kJ/mol (42%), which missed. In that order CCSD(T), which lacks that Ti case, is off by 6%, 16%, elevenfold, eightfold and 21%. Four more cases have no calculated rate. Nearly all the rates are of silanes and germanes, and none is of Mo, W, Ru, Rh or Ir, nor of an exchange between centres, a silylation, an addition to an oxo or a transfer of O.", "In 47 random cases with a rate, most of them small, a separate search from other random starts gave one over ten times higher in 1 (2%), by 300,000 times, and over ten times lower in 2.", "DFT refines only the potential's lowest saddle for a stage, unless that fails. "], "molecules": {"MoF6": {"spin": "singlet", "reacting_bonds": ["Mo–F 1.82 Å, order 0.97"], "charges_e": ["Mo +1.15"], "dipole_D": 0.0, "symmetry_number": 24}, "AlCl3": {"spin": "singlet", "reacting_bonds": ["Al–Cl 2.07 Å, order 1.27"], "charges_e": ["Al +0.54"], "dipole_D": 0.0, "symmetry_number": 6}, "MoClF5": {"spin": "singlet", "reacting_bonds": ["Mo–Cl 2.24 Å, order 1.19"], "charges_e": ["Mo +1.06"], "dipole_D": 0.99, "symmetry_number": 4}, "AlCl2F": {"spin": "singlet", "reacting_bonds": ["Al–F 1.64 Å, order 1.15"], "charges_e": ["Al +0.64"], "dipole_D": 0.42, "symmetry_number": 2}}, "reaction_enthalpy_at_298_K_kJ_mol": {"ωB97M-V": 10.6, "PW6B95-D3(BJ)": 0.0, "PBE0-D3(BJ)": 4.6, "r²SCAN-D4": 4.2, "CCSD(T)": -1.1, "range": "11.7 kJ/mol, of values near zero", "signs": "too near zero to tell"}, "of_which_zero_point_kJ_mol": -0.4, "reaction_entropy_at_298_K_J_mol_K": 22.8, "ωB97M-V_reaction_free_energy_at_1_bar_kJ_mol": {"100 °C": 2.2, "200 °C": -0.1, "300 °C": -2.4, "400 °C": -4.6}, "paths": [{"whole_spin": "singlet", "tries": 192, "path": "The lowest found. A lower one may exist.", "stages": [{"repeated": "So it was repeated in ωB97X-V, which gave any structure and vibrations here.", "saddle_between": "the reactants' complex and an intermediate with both the old and the new bonds, by descents in DFT", "imaginary_mode_cm-1": "80i", "enthalpy_over_the_free_reactants_at_298_K_kJ_mol": {"ωB97M-V": -25.1, "PW6B95-D3(BJ)": -26.5, "PBE0-D3(BJ)": -21.5, "r²SCAN-D4": -26.8, "CCSD(T)": -26.7, "range": "5.3 kJ/mol, 21% of their mean size", "signs": "agree"}, "of_which_zero_point_kJ_mol": 3.9, "entropy_at_298_K_J_mol_K": -149.4, "parting": ["Mo–F 2.00 Å, order 0.46", "Al–Cl 2.13 Å, order 1.01"], "forming": ["Mo–Cl 3.34 Å, order 0.23", "Al–F 1.88 Å, order 0.44"], "charge_on_the_first_reactants_atoms_e": 0.26, "structure_Å": "Mo 0.00 0.00 0.00; F 1.56 0.68 -0.59; F -1.62 -0.81 -0.06; F -0.35 0.03 -1.77; F -0.41 -0.27 1.94; F 0.89 -1.53 0.29; F -0.53 1.65 0.44; Al 0.55 0.18 3.49; Cl -0.65 1.62 4.41; Cl 2.19 0.93 2.35; Cl 0.86 -1.66 4.43"}, {"saddle_between": "an intermediate with both the old and the new bonds and the products' complex, by descents in DFT", "imaginary_mode_cm-1": "82i", "enthalpy_over_the_free_reactants_at_298_K_kJ_mol": {"ωB97M-V": -1.0, "PW6B95-D3(BJ)": -8.3, "PBE0-D3(BJ)": -2.2, "r²SCAN-D4": -5.1, "CCSD(T)": -5.5, "range": "7.3 kJ/mol, of values near zero", "signs": "too near zero to tell"}, "of_which_zero_point_kJ_mol": 3.7, "entropy_at_298_K_J_mol_K": -154.6, "parting": ["Mo–F 3.06 Å, order 0.08", "Al–Cl 2.38 Å, order 0.46"], "forming": ["Mo–Cl 2.42 Å, order 0.82", "Al–F 1.67 Å, order 1.00"], "charge_on_the_first_reactants_atoms_e": 0.07, "structure_Å": "Mo 0.00 0.00 0.00; F -1.74 0.28 0.41; F -0.32 -1.64 0.65; F 0.08 -0.85 -1.59; F -0.31 1.55 -0.89; F 0.57 0.59 1.59; F 2.21 -1.68 1.28; Al 3.51 -0.66 1.02; Cl 5.09 -1.40 -0.12; Cl 3.90 0.73 2.52; Cl 2.27 0.56 -0.61"}], "lowest_complexes_found": [{"what": "the products' complex", "enthalpy_over_the_free_reactants_at_298_K_kJ_mol": {"ωB97M-V": -65.6, "PW6B95-D3(BJ)": -77.0, "PBE0-D3(BJ)": -59.7, "r²SCAN-D4": -71.7, "range": "17.3 kJ/mol, 25% of their mean size", "signs": "agree"}, "entropy_at_298_K_J_mol_K": -168.8, "parting": ["Mo–F 2.17 Å, order 0.39", "Al–Cl 3.45 Å, order 0.00"], "forming": ["Mo–Cl 2.21 Å, order 1.37", "Al–F 1.77 Å, order 0.66"], "other_bonds_between_the_two": ["F–Al 1.77 Å, order 0.66"], "charge_on_the_first_reactants_atoms_e": -0.02}, {"what": "an intermediate with both the old and the new bonds", "enthalpy_over_the_free_reactants_at_298_K_kJ_mol": {"ωB97M-V": -43.0, "PW6B95-D3(BJ)": -48.1, "PBE0-D3(BJ)": -38.2, "r²SCAN-D4": -45.8, "range": "9.9 kJ/mol, 23% of their mean size", "signs": "agree"}, "entropy_at_298_K_J_mol_K": -158.7, "parting": ["Mo–F 2.14 Å, order 0.37", "Al–Cl 2.23 Å, order 0.69"], "forming": ["Mo–Cl 2.59 Å, order 0.71", "Al–F 1.77 Å, order 0.64"], "charge_on_the_first_reactants_atoms_e": 0.07}, {"what": "the reactants' complex", "enthalpy_over_the_free_reactants_at_298_K_kJ_mol": {"ωB97M-V": -42.4, "PW6B95-D3(BJ)": -43.3, "PBE0-D3(BJ)": -39.8, "r²SCAN-D4": -45.1, "range": "5.3 kJ/mol, 12% of their mean size", "signs": "agree"}, "entropy_at_298_K_J_mol_K": -137.8, "parting": ["Mo–F 1.94 Å, order 0.55", "Al–Cl 2.10 Å, order 1.17"], "forming": ["Mo–Cl 4.09 Å, order 0.03", "Al–F 1.94 Å, order 0.36"], "charge_on_the_first_reactants_atoms_e": 0.29}]}], "rates": {"°C": [100, 200, 300, 400], "log10_rate_constant_cm3_per_molecule_and_s": {"ωB97M-V": [-14.5, -14.4, -14.4, -14.3], "PW6B95-D3(BJ)": [-13.5, -13.6, -13.7, -13.8], "PBE0-D3(BJ)": [-14.3, -14.3, -14.3, -14.3], "r²SCAN-D4": [-13.9, -14.0, -14.0, -14.0], "CCSD(T)": [-13.8, -13.9, -14.0, -14.0], "range": [1.0, 0.8, 0.7, 0.5]}, "ωB97M-V_log10_chance_per_collision": [-4.9, -4.9, -4.9, -4.9], "ωB97M-V_limited_at_300_°C_by": "a saddle", "ωB97M-V_tunnelling_factor_at_the_highest_saddle": [1.0, 1.0, 1.0, 1.0]}, "doubts": ["Some of these results are doubtful; see the notes after them."], "notes_on_the_results": {"doubts": ["Its highest saddle lies below the free reactants in electronic energy, where transition-state theory overstates the rate. No barrier was sought on the way into the complex before it."]}, "run_times": ["search over shapes, conformers and spins, with the learned potential OrbMol-v2, 4 runs (4 to 7 atoms): 13 to 26 s each on 4 vCPUs (AMD EPYC).", "ωB97X-D3(BJ) relaxations and vibrations, and single points in four functionals, in PySCF, 2 runs (7 atoms): 222 to 398 s each on 8 vCPUs (AMD EPYC, Intel Xeon).", "ωB97X-D3(BJ) relaxations and vibrations, and single points in four functionals, in PySCF, 2 runs (4 atoms): 68 to 91 s each on 4 vCPUs (AMD EPYC).", "search for a reaction's path, with the learned potential OrbMol-v2, 2 runs (11 atoms): 222 to 238 s each on 16 vCPUs (AMD EPYC, Intel Xeon).", "ωB97X-D3(BJ) saddle search and vibrations, and single points in four functionals, in PySCF, 2 runs (11 atoms): 3,725 to 6,617 s each on 16 vCPUs (AMD EPYC).", "ωB97X-V saddle search and vibrations, and single points in four functionals, in PySCF (11 atoms): 3,282 s on 32 vCPUs (AMD EPYC).", "ωB97X-D3(BJ) relaxation of a complex, its vibrations, and single points in four functionals, in PySCF, 3 runs (11 atoms): 1,157 to 1,495 s each on 16 vCPUs (AMD EPYC).", "CCSD(T) in a triple-zeta basis, and MP2 in that and a quadruple-zeta one, in PySCF, 2 runs (11 atoms): 4,542 to 6,790 s each on 32 vCPUs (AMD EPYC, Intel Xeon).", "CCSD(T) in a triple-zeta basis, and MP2 in that and a quadruple-zeta one, in PySCF, 2 runs (7 atoms): 585 to 685 s each on 16 vCPUs (AMD EPYC).", "CCSD(T) in a triple-zeta basis, and MP2 in that and a quadruple-zeta one, in PySCF, 2 runs (4 atoms): 62 to 81 s each on 4 vCPUs (AMD EPYC)."]}